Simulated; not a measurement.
{"property": "binding of a point defect to a dislocation", "host": "Au", "host_structure": "fcc", "dislocation": "1/2⟨110⟩ 60° dislocation", "burgers_vector": "1/2⟨110⟩, 2.89 Å long", "line": "⟨110⟩", "glide_plane": "{111}", "defect": "Ti in place of Au", "series": ["Substitutes for Au, and its vacancy, at the 1/2⟨110⟩ 60° dislocation in Au, by defect", "Ti in place of Au at the dislocations of Au, by dislocation", "Substitutional Ti at the 1/2⟨110⟩ 60° dislocation in fcc elements, by host"], "definition": "The defect's energy in the perfect crystal less that at its best place found at the core, each over the same cell without it, so that a positive value means attraction. The defect is defined by the atoms added and removed, and may take any shape.", "cell": "A periodic cell of 630 atoms, 8.7 Å long along the line, has two straight dislocations of opposite sign. Each lies 22 Å from the nearest other, and the cell was strained to cancel its mean normal stresses across the line, which leaves shear stresses of up to 0.6 GPa. Like dislocations repeat every 44 Å on a glide plane, which makes a split or spread core narrower than a lone one. One dislocation takes the defect.", "method": "Plane-wave PAW DFT in our DFT code, at 0 K, with no vibrations or spin–orbit coupling. Every run has a cutoff of 330 eV (the middle of its fade, and below the program's default for many elements), with our DFT code's larger frozen core for Au, and Gaussian smearing of 0.25 eV. PBEsol relaxed the structures, at its own lattice. The values in r²SCAN and RPBE are single points on those, scaled to each one's own volume. Each supercell's energy follows our DFT code's search for lower electronic states, magnetic ones included. The reference is a perfect supercell of 243 atoms with the same length along the line. Forces are under 0.02 eV/Å, with the atoms over 12 Å across the line from the defect held, on a 1×1×2 k-mesh that is shifted by a quarter step. Half-shifted meshes of 2×2×7 and 3×3×7 in the two cells, run from the same moments with no new search, change PBEsol's binding by -0.04 eV, which is added to each method's value. They also decide between places within 0.08 eV.", "search": "At the core the learned potential PET-MAD made 41 relaxations, from unlike sites and from random leaps. DFT relaxed 6 structures: the lowest of those and some sites picked for their strain or bonding. The perfect crystal was searched likewise, with 1 in DFT.", "known_errors": "This kind of calculation narrowly missed its check against measurements. r²SCAN gave 9 of 13 bindings within a factor of 1.5 (median error 18%), while H in Al, N in Fe, O in Ta and Ag in Al were 36 to 70% too weak. Differences between like cases had 13 of 16 signs right, but a median error of 53%, where 50% was allowed. That covers only the hosts Al, Fe, Ni, Cu, Ag, Ta and W. In a test with embedded-atom potentials, this cell bound a vacancy 15% more strongly in Al and 26% more strongly in Cu than a cell over twice as wide. In 5 DFT repeats, a line at least half as long again changed the binding by 0.015 eV (3%) on average. In 11 random cases, a search twice as wide and from another seed changed none by over 0.03 eV (3%). On nine bindings in Al, Cu, Mo and W, eight of them in smaller cells, r²SCAN in VASP differed by 0.012 eV (2%) on average, and by at most 0.035 eV (9%). On 27 in Al, Nb and Ta it differed by 0.029 eV (4%) on average, and most for Fe, whose moments differed too: by 0.12 eV (14%) in Ta, and by 0.23 eV in Nb, where our DFT code found no binding. In 58 tests of r²SCAN, PBEsol and RPBE on small cells, these settings gave forces within 0.5% of those at 600 eV with the default cores.", "doubts": ["Some of these results are doubtful; see the notes after them."], "binding_energy_eV": {"PBEsol": -0.05, "r²SCAN": -0.06, "RPBE": -0.06}, "agreement": "All find repulsion. They span 0.01 eV, or 18% of their mean size.", "by_place": {"about": "PBEsol's binding at each unlike place that it relaxed, on the relaxations' mesh, plus the finer meshes' change of the best place's binding. So the other rows can be 0.1 eV off.", "columns": ["x from the core's middle (Å)", "y", "the clean site's volume (% over the crystal's)", "nearest atoms", "binding (eV)"], "rows": [[-5.8, -0.3, -1.2, "11 Au at 2.72–2.89 Å", -0.05], [-15.5, 0.1, -0.1, "12 Au at 2.80–2.90 Å", -0.01, "between the dislocations"], [3.7, -0.2, -0.5, "12 Au at 2.71–3.00 Å", -0.02], [1.3, -0.2, -0.9, "12 Au at 2.74–2.98 Å", -0.04], [-3.4, -0.3, -1.3, "11 Au at 2.72–2.90 Å", -0.06], [-3.2, 2.1, 4.7, "12 Au at 2.75–3.18 Å", -0.14]]}, "structures_in_PBEsol": {"about": "Of the main states. Atoms are given in Å from the guest, with z along the line, and at the core y normal to {111}. The crystal's nearest neighbours are 2.89 Å apart. A Löwdin charge depends on its basis, and suits only a comparison of the two places.", "clean_core": {"atoms_unlike_the_crystal's_by_common_neighbour_analysis_in_2.89_ang_of_line": {"hcp": 7, "other": 5}}, "at_the_core": {"ang_from_the_core's_middle": 5.8, "side": "the extra half-plane's (compressed)", "clean_site's_Voronoi_volume_percent_over_the_crystal's": -1.2, "nearest_atoms": "11 Au at 2.72–2.89 Å", "ang_off_its_site": 0.04, "host_atoms_that_moved_over_0.3_bonds": 0, "Lowdin_charge_e": 0.17, "moment_added_to_the_cell_muB": 0.0, "atoms": ["Ti 0.00 0.00 0.00", "Au 2.32 -0.03 1.40", "Au 2.32 -0.02 -1.44", "Au -2.37 0.13 -1.39", "Au -0.17 2.38 -1.39", "Au -2.37 0.11 1.45", "Au -0.16 2.37 1.46", "Au 0.65 -2.39 1.37", "Au -0.02 0.01 -2.85", "Au -0.01 0.00 2.86", "Au -1.75 -2.28 -0.03", "Au 0.65 -2.39 -1.49", "Au 2.45 2.39 0.01", "Au -2.79 2.53 0.08", "Au 3.09 -2.46 -0.10", "Au -1.78 -2.36 2.86", "Au -1.78 -2.36 -2.93"]}, "in_the_perfect_crystal": {"nearest_atoms": "12 Au at 2.84–2.85 Å", "ang_off_its_site": 0.0, "host_atoms_that_moved_over_0.3_bonds": 0, "Lowdin_charge_e": 0.18, "moment_added_to_the_cell_muB": 0.0, "atoms": ["Ti 0.00 0.00 0.00", "Au 2.45 0.00 -1.42", "Au -2.46 0.00 1.42", "Au -0.82 2.32 1.43", "Au 0.82 -2.32 -1.43", "Au 1.64 2.32 0.00", "Au -1.64 -2.32 0.00", "Au 2.46 0.00 1.43", "Au -2.46 0.00 -1.43", "Au 0.81 -2.32 1.43", "Au -0.81 2.32 -1.43", "Au 0.01 0.00 2.85", "Au -0.01 0.00 -2.85", "Au -3.35 2.37 0.00", "Au 3.35 -2.37 0.00", "Au 1.68 2.36 2.90", "Au -1.68 -2.36 -2.90", "Au 1.67 2.37 -2.90", "Au -1.68 -2.37 2.90"]}}, "notes_on_the_results": {"doubts": ["The defect is hardly bound or is repelled, so the value is only that of the best place tried, 6 Å from the core's middle, and would tend to zero farther out."]}, "run_times": ["PBEsol relaxation of the host alone in the dipole's cell, with a search for lower electronic states, in our DFT code (630 atoms): 240 s on one H200.", "a search of a defect's sites and shapes, with the learned potential PET-MAD, 2 runs (243 to 630 atoms): 69 to 174 s each on 16 vCPUs (Intel Xeon).", "PBEsol relaxation of the defect in the dipole's cell, with a search for lower electronic states, in our DFT code, 6 runs (630 atoms): 194 to 208 s each on one H100.", "PBEsol single point of the host alone in the dipole's cell, on a finer mesh, in our DFT code (630 atoms): 78 s on one H200.", "PBEsol single point of the defect in the dipole's cell, on a finer mesh, in our DFT code, 3 runs (630 atoms): 191 to 212 s each on one H100.", "r²SCAN single point of the defect in the dipole's cell, with a search for lower electronic states, in our DFT code (630 atoms): 420 s on one H100.", "r²SCAN single point of the host alone in the dipole's cell, with a search for lower electronic states, in our DFT code (630 atoms): 214 s on one H100.", "RPBE single point of the defect in the dipole's cell, with a search for lower electronic states, in our DFT code (630 atoms): 219 s on one H100.", "RPBE single point of the host alone in the dipole's cell, with a search for lower electronic states, in our DFT code (630 atoms): 135 s on one H100.", "PBEsol relaxation of the host alone in the perfect supercell, with a search for lower electronic states, in our DFT code (243 atoms): 644 s on 16 vCPUs (AMD EPYC).", "PBEsol relaxation of the defect in the perfect supercell, with a search for lower electronic states, in our DFT code (243 atoms): 31 s on one H100.", "PBEsol single point of the host alone in the perfect supercell, on a finer mesh, in our DFT code (243 atoms): 26 s on one H100.", "PBEsol single point of the defect in the perfect supercell, on a finer mesh, in our DFT code (243 atoms): 30 s on one H100.", "r²SCAN single point of the defect in the perfect supercell, with a search for lower electronic states, in our DFT code (243 atoms): 51 s on one H100.", "r²SCAN single point of the host alone in the perfect supercell, with a search for lower electronic states, in our DFT code (243 atoms): 846 s on 16 vCPUs (AMD EPYC).", "RPBE single point of the defect in the perfect supercell, with a search for lower electronic states, in our DFT code (243 atoms): 35 s on one H100.", "RPBE single point of the host alone in the perfect supercell, with a search for lower electronic states, in our DFT code (243 atoms): 603 s on 16 vCPUs (AMD EPYC)."]}